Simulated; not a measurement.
{"formula": "Li4FeNbPo2O12", "space_group": "P1", "property": "magnetic ground state among collinear orders", "method": {"name": "r²SCAN", "program": "dft", "known_error": "On insulators without a U in our tests, it told rightly whether a magnet has a net moment or is an antiferromagnet in 124 of 135, missed measured ordered moments by 0.4 μB on average, and gave an order to 9 of 22 that really have none."}, "notes": ["The moments are spins alone, and a site's is that within a sphere whose radius is about 0.4 of its atom's shortest bond.", "A label such as O1 counts that element's sites, in the structure's order.", "The values with spin–orbit coupling rest on a further run, with no atom moved and the spins started along c. All the others leave it out.", "Nearly all the compounds of Po from which the hull is built are copies of like elements' compounds, so a missing competing phase is likelier than usual."], "caution": "Some of these results are doubtful; see the notes after them.", "structure": {"cell": {"a": 5.163, "b": 5.549, "c": 7.593, "alpha": 95.51, "beta": 89.83, "gamma": 90.04}, "sites": [["Li", "1a", 0, 0, 0], ["Li", "1a", 0.0031, 0.986, 0.5289], ["Li", "1a", 0.4952, 0.4461, 0.0078], ["Li", "1a", 0.4999, 0.3237, 0.5914], ["Fe", "1a", 0.9984, 0.4041, 0.8067], ["Nb", "1a", 0.4991, 0.8951, 0.2944], ["Po", "1a", 0.5038, 0.8839, 0.7969], ["Po", "1a", 0.9972, 0.4076, 0.308], ["O", "1a", 0.1292, 0.3718, 0.0566], ["O", "1a", 0.1815, 0.724, 0.3828], ["O", "1a", 0.1835, 0.0797, 0.7483], ["O", "1a", 0.3078, 0.1958, 0.3812], ["O", "1a", 0.3238, 0.555, 0.7539], ["O", "1a", 0.3589, 0.8825, 0.0598], ["O", "1a", 0.6379, 0.8991, 0.5436], ["O", "1a", 0.6626, 0.5744, 0.2354], ["O", "1a", 0.7002, 0.2008, 0.8683], ["O", "1a", 0.8179, 0.6993, 0.8789], ["O", "1a", 0.8094, 0.0715, 0.2397], ["O", "1a", 0.8687, 0.374, 0.5581]], "relaxed_in": "r²SCAN", "starting_structure": "a guess, made by putting other elements into another crystal's structure, with its cell estimated from like compounds, by learned potentials and a fit to DFT's volumes"}, "values": {"magnetic_order": "antiferromagnetic", "kind_of_order_is_decided_in_this_method": true, "net_moment_μB_per_formula_unit": 0.0, "site_moments_μB": {"Fe": [3.65, -3.65], "O1": [0.05, -0.05], "O5": [0.05, -0.05], "O10": [0.06, -0.06], "O12": [0.07, -0.07]}, "with_spin_orbit": {"sizes_of_spin_moments_μB": {"Fe": 3.65}}, "without_it_on_the_same_k_points": {"sizes_of_spin_moments_μB": {"Fe": 3.65}}, "list_of_orders": [{"order": "the ground state's order (spins opposed in all of the Fe–Fe pairs at 5.17 Å, all at 5.55 Å and all at 7.58 Å)", "energy_meV_per_magnetic_atom": -67}, {"order": "spins opposed in all of the Fe–Fe pairs at 5.17 Å, all at 5.55 Å and none at 7.58 Å", "energy_meV_per_magnetic_atom": -64}, {"order": "spins opposed in none of the Fe–Fe pairs at 5.17 Å, all at 5.55 Å and all at 7.58 Å", "energy_meV_per_magnetic_atom": -36}, {"order": "spins opposed in none of the Fe–Fe pairs at 5.17 Å, all at 5.55 Å and none at 7.58 Å", "energy_meV_per_magnetic_atom": -34}, {"order": "parallel spins", "energy_meV_per_magnetic_atom": 0}]}, "ground_state": {"method": "r²SCAN", "program": "dft", "energy_above_hull_meV_per_atom": 96}, "notes_on_the_results": {"notes": ["By their coarse meshes of k-points, the list's energies can be several meV off.", "Spins are opposed in all of the Fe–Fe pairs at 5.16 Å and in all at 5.55 Å. The spins form alternating (1 −1 1) layers, 3.5 Å apart.", "This is the lowest state found from nine collinear starts. The list's distances and energies, per Fe, are from rougher runs with fewer k-points, on the structure relaxed from parallel spins. With the two compared states relaxed and with the full k-points, this state lies 79 meV per Fe below parallel spins. The list leaves out further states, from −24 up.", "The ground state's band edges weren't searched for again with spin–orbit coupling, so its gap with that may be too wide.", "Without a U, the gap in r²SCAN of a compound with moments on an open d shell can be several times too narrow."]}}